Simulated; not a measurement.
{"series": "The (111) films of RuAl (CsCl type) with both faces ending in Al, with F on the upper face", "what_changes": "the thickness", "about": "These values are gathered from the members' own records, and the series may have further members that aren't given here. A pair of members is compared in the methods that have both. The methods disagree on it if two put it in opposite orders, each by more than any stated margin, and it's otherwise too close to tell if one is within that margin. Signs are counted likewise. A percentage is null where the mean size is within the margin. Agreement between methods doesn't show that they're right.", "quantities": [{"quantity": "the ballistic conductance per area along [10-1], in 1/(fΩ m²)", "methods_and_checks": ["Plane-wave DFT in VASP, for perfect, free-standing cuts through the crystal, relaxed in r²SCAN, and scaled to each other method's lattice. The cover has one atom in each repeat of the bare film, or 6.5 per nm². It's perfectly ordered, so it changes the bands but scatters nothing. Its atoms lie 4.2 Å apart, in rows that are 3.7 Å apart and run at 0° to [10-1] and 90° to [1-21]. Sizes are nominal. The ballistic conductance counts the open channels at 300 K, and isn't a resistivity. It hasn't been checked against measurements."], "members": [{"member": "0.78 nm, of Al5Ru4F", "r²SCAN": 0.581, "PBEsol": 0.573, "RPBE": 0.563}, {"member": "1.12 nm, of Al7Ru6F", "r²SCAN": 0.734, "PBEsol": 0.74, "RPBE": 0.717}], "agreement": {"margin": 0.04, "all methods": {"on_each_member's_sign": {"agree": 2, "disagree": 0}, "on_each_pair's_order": {"agree": 1, "disagree": 0}}, "PBEsol against r²SCAN": {"on_each_member's_sign": {"agree": 2, "disagree": 0}, "on_each_pair's_order": {"agree": 1, "disagree": 0}, "mean_difference": -0.001, "mean_absolute_difference_as_percent_of_the_mean_size": 1.1, "mean_absolute_difference_in_changes_between_members_as_percent_of_their_mean_size": 9.2}, "RPBE against r²SCAN": {"on_each_member's_sign": {"agree": 2, "disagree": 0}, "on_each_pair's_order": {"agree": 1, "disagree": 0}, "mean_difference": -0.0175, "mean_absolute_difference_as_percent_of_the_mean_size": 2.7, "mean_absolute_difference_in_changes_between_members_as_percent_of_their_mean_size": 0.7}}}, {"quantity": "the ballistic conductance per area along [1-21], in 1/(fΩ m²)", "methods_and_checks": ["Plane-wave DFT in VASP, for perfect, free-standing cuts through the crystal, relaxed in r²SCAN, and scaled to each other method's lattice. The cover has one atom in each repeat of the bare film, or 6.5 per nm². It's perfectly ordered, so it changes the bands but scatters nothing. Its atoms lie 4.2 Å apart, in rows that are 3.7 Å apart and run at 0° to [10-1] and 90° to [1-21]. Sizes are nominal. The ballistic conductance counts the open channels at 300 K, and isn't a resistivity. It hasn't been checked against measurements."], "members": [{"member": "0.78 nm, of Al5Ru4F", "r²SCAN": 0.622, "PBEsol": 0.619, "RPBE": 0.602}, {"member": "1.12 nm, of Al7Ru6F", "r²SCAN": 0.766, "PBEsol": 0.767, "RPBE": 0.747}], "agreement": {"margin": 0.04, "all methods": {"on_each_member's_sign": {"agree": 2, "disagree": 0}, "on_each_pair's_order": {"agree": 1, "disagree": 0}}, "PBEsol against r²SCAN": {"on_each_member's_sign": {"agree": 2, "disagree": 0}, "on_each_pair's_order": {"agree": 1, "disagree": 0}, "mean_difference": -0.001, "mean_absolute_difference_as_percent_of_the_mean_size": 0.3, "mean_absolute_difference_in_changes_between_members_as_percent_of_their_mean_size": 2.8}, "RPBE against r²SCAN": {"on_each_member's_sign": {"agree": 2, "disagree": 0}, "on_each_pair's_order": {"agree": 1, "disagree": 0}, "mean_difference": -0.0195, "mean_absolute_difference_as_percent_of_the_mean_size": 2.8, "mean_absolute_difference_in_changes_between_members_as_percent_of_their_mean_size": 0.7}}}, {"quantity": "the adsorption energy over half a molecule, in eV", "methods_and_checks": ["Plane-wave DFT in VASP, for perfect, free-standing cuts through the crystal, relaxed in r²SCAN, and scaled to each other method's lattice. The cover has one atom in each repeat of the bare film, or 6.5 per nm². It's perfectly ordered, so it changes the bands but scatters nothing. Its atoms lie 4.2 Å apart, in rows that are 3.7 Å apart and run at 0° to [10-1] and 90° to [1-21]. Sizes are nominal. The ballistic conductance counts the open channels at 300 K, and isn't a resistivity. It hasn't been checked against measurements."], "members": [{"member": "0.78 nm, of Al5Ru4F", "r²SCAN": -4.31, "PBEsol": -4.05, "RPBE": -3.85}, {"member": "1.12 nm, of Al7Ru6F", "r²SCAN": -4.29, "PBEsol": -4.03, "RPBE": -3.83}], "agreement": {"margin": 0.03, "all methods": {"on_each_member's_sign": {"agree": 2, "disagree": 0}, "on_each_pair's_order": {"agree": 0, "disagree": 0, "too_close_to_tell": 1}}, "PBEsol against r²SCAN": {"on_each_member's_sign": {"agree": 2, "disagree": 0}, "on_each_pair's_order": {"agree": 0, "disagree": 0, "too_close_to_tell": 1}, "mean_difference": 0.26, "mean_absolute_difference_as_percent_of_the_mean_size": 6.0, "mean_absolute_difference_in_changes_between_members_as_percent_of_their_mean_size": null}, "RPBE against r²SCAN": {"on_each_member's_sign": {"agree": 2, "disagree": 0}, "on_each_pair's_order": {"agree": 0, "disagree": 0, "too_close_to_tell": 1}, "mean_difference": 0.46, "mean_absolute_difference_as_percent_of_the_mean_size": 10.7, "mean_absolute_difference_in_changes_between_members_as_percent_of_their_mean_size": null}}}]}